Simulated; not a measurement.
{"formula": "FrP15", "space_group": "P-1", "property": "electric field gradients and quadrupole couplings", "method": {"name": "r²SCAN+rVV10", "program": "dft", "known_error": "In our tests on 74 crystals, 83 quadrupole couplings of various elements lay typically 10% from the measured ones, and within 25% four times in five, though small ones can be far off."}, "notes": ["The gradients are for atoms at rest. Vzz is the tensor's principal value of largest size. A site's number counts its element's sites in the structure's order.", "We haven't compared a gradient at Fr with measurement, so the known error doesn't cover it.", "The values leave out spin–orbit coupling.", "The remaining notes are on the crystal's structure and ground state.", "Nearly all the compounds of Fr from which the hull is built are copies of like elements' compounds, so a missing competing phase is likelier than usual.", "The gap in r²SCAN+rVV10 is typically 20 to 30% too narrow, by our tests."], "caution": "Some of these results are doubtful; see the notes after them.", "values": {"sites": {"Fr": {"Vzz_1e21_V_per_m2": -17.6, "asymmetry": 0.91, "Vzz_axis": "at 74° to its shortest bond (to P)"}, "P1": {"Vzz_1e21_V_per_m2": -9.98, "asymmetry": 0.32}, "P2": {"Vzz_1e21_V_per_m2": -9.45, "asymmetry": 0.37}, "P3": {"Vzz_1e21_V_per_m2": -10.2, "asymmetry": 0.06}, "P4": {"Vzz_1e21_V_per_m2": 10.3, "asymmetry": 0.79}, "P5": {"Vzz_1e21_V_per_m2": -9.12, "asymmetry": 0.21}, "P6": {"Vzz_1e21_V_per_m2": -9.54, "asymmetry": 0.24}, "P7": {"Vzz_1e21_V_per_m2": -10.5, "asymmetry": 0.04}, "P8": {"Vzz_1e21_V_per_m2": -9.54, "asymmetry": 0.39}, "P9": {"Vzz_1e21_V_per_m2": -9.69, "asymmetry": 0.33}, "P10": {"Vzz_1e21_V_per_m2": -9.53, "asymmetry": 0.37}, "P11": {"Vzz_1e21_V_per_m2": -10.5, "asymmetry": 0.04}, "P12": {"Vzz_1e21_V_per_m2": -9.02, "asymmetry": 0.43}, "P13": {"Vzz_1e21_V_per_m2": -9.56, "asymmetry": 0.39}, "P14": {"Vzz_1e21_V_per_m2": -10.5, "asymmetry": 0.05}, "P15": {"Vzz_1e21_V_per_m2": -9.59, "asymmetry": 0.25}}}, "structure": {"cell": {"a": 7.292, "b": 9.218, "c": 12.967, "alpha": 88.81, "beta": 78.88, "gamma": 71.06}, "sites": [["Fr", "2i", 0.2227, 0.285, 0.4972], ["P", "2i", 0.0085, 0.0723, 0.7036], ["P", "2i", 0.0137, 0.1566, 0.0812], ["P", "2i", 0.0265, 0.6062, 0.864], ["P", "2i", 0.1053, 0.6037, 0.6952], ["P", "2i", 0.1165, 0.7307, 0.1825], ["P", "2i", 0.2005, 0.9163, 0.7967], ["P", "2i", 0.2558, 1.0019, 0.2897], ["P", "2i", 0.3054, 0.0391, 0.1176], ["P", "2i", 0.2975, 0.6172, 0.2973], ["P", "2i", 0.3127, 0.5165, 0.9182], ["P", "2i", 0.327, 0.7113, 0.6857], ["P", "2i", 0.3373, 0.8081, 0.0594], ["P", "2i", 0.3854, 0.2712, 0.8814], ["P", "2i", 0.4895, 0.765, 0.2904], ["P", "2i", 0.4773, 0.4065, 0.2037]], "relaxed_in": "r²SCAN+rVV10", "starting_structure": "a guess, made by putting other elements into another crystal's structure, with its cell estimated from like compounds, by learned potentials and a fit to DFT's volumes"}, "ground_state": {"method": "r²SCAN+rVV10", "program": "dft", "energy_above_hull_meV_per_atom": 0, "magnetic_order": "none"}, "notes_on_the_results": {"notes": ["Where the asymmetry is near 1, Vzz's sign and axis say little."]}, "run_times": {"this_property": ["r²SCAN+rVV10 single point with electric field gradients (32 atoms, 60 k-points): 34 s on 16 vCPUs (AMD EPYC)."]}}